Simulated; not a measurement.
{"property": "local vibrational modes of a defect", "host": "α-quartz SiO₂", "formula": "SiO2", "defect": "P on a site of Si paired with a vacancy of O", "symbol": "P_Si–v_O", "charge": "+1", "space_group_of_the_host": "P3_221", "series": ["Local modes of P on a site of Si paired with another defect, in α-quartz SiO₂", "Local modes of P_Si–v_O in α-quartz SiO₂, by charge", "Local modes of P_Si–v_O(+1) across hosts"], "method": "Every value is calculated by DFT, and not measured, in the plane-wave PAW program VASP 6.6.1, and is in the meta-GGA r²SCAN unless it's under another method's name. The cell has 72 sites, on the lattice of r²SCAN in our DFT code, with one mean-value k-point, a cutoff of 500 eV and the PAW files O_GW_new, P_GW and Si. Its charge has a uniform background, and its forces no correction for that. Each run began with a rough one in PBEsol, from neutral atoms, whose mismatch in charge can set off a BRMIX warning there. The form and spin that it starts from were the lowest at this charge in HSE06, in a search of many sites, shapes and spins in our DFT code, on an earlier build, in which this charge is stable for some Fermi levels. That leaves out states whose carrier spreads into the host's bands. Such a search misses a lower form in about 4% of cases. r²SCAN relaxed that start, and moved the light atom (P#1) by ±0.02 Å along three axes. The other force constants began as the perfect supercell's in r²SCAN, with guessed springs for new bonds. Those that a local mode needs were then calculated, by further moves along it, until at least 95% of it lay along calculated moves. That analysis is by our own code. To compare methods, the screened hybrid HSE06 and the GGAs PBEsol and RPBE were each set to relax the defect in that cell, and to move it there along the highest of those modes, up to three (only the highest of a degenerate set), allowing for a small change in their shape. All keep that one lattice. Each method's own would change its values. There is no dispersion term, spin–orbit coupling, temperature or zero-point expansion of the lattice.", "lab_check": "For modes of heavier atoms, r²SCAN passed a check against 45 measured lines in semiconductors, with none in an oxide. It found no mode for one. Its harmonic values of the rest were 2.0% off on average and 9% at worst, and its changes between defects in one host were 8% off, with the right sign in 269 of the 270 that were over 3%. HSE06 was about 2% off, and PBEsol and RPBE 3 to 4% too low. Over both H and heavier atoms, 45 isotope shifts were 4.6% off. Most of the measured lines were read in abstracts, reviews and tables, and no mode in a gap of the host's bands was among them.", "known_error": "In 95 defects in oxides, nitrides and other crystals with wide gaps, a cell of about twice this size changed local modes by 0.5% on average and 2.6% at most, but for one that relaxed otherwise. A 2×2×2 k-mesh changed those of about 120 defects by 0.2% on average and 3% at most. Harder PAW files at 950 eV changed 115 defects' modes by 0.5% on average and 7% at most. Moving every atom changed three defects' by at most 0.2%. A mode near a band's edge can count as local in one cell and not in another, and one can be missed if it's weakly localised, above all in a gap, or if it lies mostly on a displaced neighbour. Under 1,000 cm⁻¹ HSE06's values, which come from its forces, are now and then rough. ", "definitions": "A local mode here lies outside the perfect crystal's phonon bands (over 1% above their top, or in a gap and 2.5% clear of them), and has at least 30% of its kinetic energy on the light atoms and their neighbours. The defect's other atoms may have modes of their own, which are given apart, and only where they were calculated and lie over 2% above the bands. The point group is that of the atoms within about 3 Å of the defect, to 0.05 Å. Modes that it makes degenerate are given as one, at their mean, since the cell's shape and its k-points can split them, and can lower the point group too. Wavenumbers are harmonic unless they're called anharmonic, and are for each element's commonest isotope. Whether a mode shows in infrared absorption or Raman scattering isn't calculated. A light atom's force constants and own wavenumbers are with every other atom held, along its three principal axes, and aren't lines of a spectrum. Its quartiles are those of the wavenumbers among which its kinetic energy along that axis is shared once all atoms move. Inside the host's bands these are rough, since they rest mostly on the perfect crystal's force constants, and are no sharp lines. A small v is a vacancy.", "structure_in_r²SCAN": {"shape": "One P lies 0.30 Å from a 4-fold site of Si, with 3 O at 1.55 to 1.56 Å and 1 Si at 2.41 Å. A 2-fold site of O is empty, 1.36 Å from the P.", "point_group": "C1", "atoms_Å": {"P#1": "0.000 0.000 0.000", "O#2": "0.203 -1.205 -0.960", "O#3": "-0.964 -0.502 1.114", "O#4": "1.349 0.290 0.718", "Si#5": "-1.090 1.606 -1.421", "O#6": "-1.847 2.670 -0.519", "O#7": "2.495 0.821 3.033"}, "largest_force_left_eV/Å": 0.007}, "electrons_in_r²SCAN": {"net_spin_μB": 0, "least_gap_within_one_spin_at_the_k_point_eV": 6.59, "energies_of_other_net_spins_above_it_unrelaxed_eV": {"2 μB": 6.38}}, "top_of_the_host's_phonon_bands_in_r²SCAN": "1226 cm⁻¹, from the force constants of a perfect cell of 144 sites. Those lack the long-range field of the longest longitudinal optical waves, which may lie higher, or in a gap. Without that field a gap among the optical bands can also close, and a mode in it then isn't listed.", "local_modes": [{"r²SCAN_wavenumber_cm⁻¹": 1015, "degeneracy": 1, "lies": "in the gap between the host's phonon bands, from 861 to 1062 cm⁻¹", "motion": "It mainly stretches O#4–P#1.", "shares_of_its_kinetic_energy": {"O#4": 0.45, "P#1": 0.2, "O#3": 0.08, "O#7": 0.07}, "moves_for_a_longest_of_1": {"P#1": "-0.44 -0.13 -0.12", "O#2": "-0.02 0.04 0.05", "O#3": "0.30 0.07 -0.28", "O#4": "0.83 0.06 0.55", "O#6": "0.01 -0.04 -0.04", "O#7": "0.11 0.30 0.20"}, "changes_of_bonds_with_those_moves": {"P#1–O#2": -0.18, "P#1–O#4": 1.45, "P#1–O#3": -0.64, "P#1–Si#5": -0.19}, "isotopes_in_r²SCAN": [{"change": "¹⁸O in place of ¹⁶O at O#4", "wavenumber_cm⁻¹": 986, "shift_cm⁻¹": -29.3}], "by_method_cm⁻¹": {"r²SCAN": 1015, "HSE06": 1035, "PBEsol": 992, "RPBE": 961}, "methods'_range_as_%_of_their_mean": 7.4}], "light_atoms_in_r²SCAN": [{"atom": "P#1", "neighbours_Å": {"O#2": 1.554, "O#4": 1.556, "O#3": 1.556, "Si#5": 2.405}, "principal_axes": [{"axis": "-0.29 -0.48 -0.83", "force_constant_eV/Å²": 53.0, "own_wavenumber_cm⁻¹": 682, "quartiles_cm⁻¹": [290, 520, 830]}, {"axis": "0.95 -0.05 -0.31", "force_constant_eV/Å²": 52.1, "own_wavenumber_cm⁻¹": 676, "quartiles_cm⁻¹": [330, 520, 810]}, {"axis": "0.11 -0.88 0.47", "force_constant_eV/Å²": 41.2, "own_wavenumber_cm⁻¹": 601, "quartiles_cm⁻¹": [280, 550, 730]}]}], "bonds_by_method_Å": {"mean from P#1 to O#2, O#4 and O#3": {"r²SCAN": 1.555, "HSE06": 1.551, "PBEsol": 1.565, "RPBE": 1.576}}, "host_crystal": {"primitive_cell_Å": ["4.9192 0.0000 0.0000", "-2.4596 4.2602 0.0000", "0.0000 0.0000 5.4160"], "supercell_matrices": {"72 sites": [[-1, -2, -1], [1, 2, -1], [2, 0, -1]]}}, "run_times": ["r²SCAN relaxation, force constants and local modes, in VASP, in the small cell (71 atoms): 1,928 s on 16 vCPUs (AMD EPYC).", "HSE06 relaxation and displacements, in VASP, in the small cell (71 atoms): 2,790 s on 16 vCPUs (AMD EPYC).", "PBEsol relaxation and displacements, in VASP, in the small cell (71 atoms): 304 s on 16 vCPUs (AMD EPYC).", "RPBE relaxation and displacements, in VASP, in the small cell (71 atoms): 370 s on 16 vCPUs (AMD EPYC).", "r²SCAN single point at another spin, in VASP, in the small cell (71 atoms): 104 s on 16 vCPUs (Intel Xeon)."]}